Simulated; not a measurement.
{"formula": "Ag15Nb2V3S20", "space_group": "P-42m", "property": "effective masses", "method": {"name": "r²SCAN+rVV10 without spin–orbit coupling or phonons, as the bare bands' conductivity masses, averaged over each edge's carriers at 300 K", "program": "The DFT code and BoltzTraP2 26.3.1"}, "notes": ["A carrier's mass is the harmonic mean over directions.", "The distance to the next band is the least at one k-point, among the states within 0.1 eV of the edge.", "Values are capped at 50 mₑ. A heavier mass is only rough, and the interpolation's noise can make it far too light.", "The calculated cell is nearly 5 copies of a smaller one. That folds the bands, so the next band can be the same one, brought from another wavevector.", "The remaining notes are on the crystal's structure and ground state.", "r²SCAN+rVV10 puts Cu's and Ag's filled d levels too high, so such a compound's gap is typically 0.6 to 1.1 eV too narrow, and can close."], "caution": "Some of these results are doubtful; see the notes after them.", "structure": {"cell": {"a": 5.951, "c": 29.722}, "sites": [["Ag", "1a", 0, 0, 0], ["Ag", "2f", 0.5, 0, 0.5], ["Ag", "2g", 0, 0, 0.2016], ["Ag", "2g", 0, 0, 0.4006], ["Ag", "4m", 0, 0.5, 0.1009], ["Ag", "4m", 0, 0.5, 0.3012], ["Nb", "2g", 0, 0, 0.101], ["V", "1c", 0, 0, 0.5], ["V", "2g", 0, 0, 0.3013], ["S", "4n", 0.2173, 0.2173, 0.2579], ["S", "4n", 0.2175, 0.2175, 0.4567], ["S", "4n", 0.2175, 0.2175, 0.6555], ["S", "4n", 0.2269, 0.2269, 0.0552], ["S", "4n", 0.2272, 0.2272, 0.8534]], "relaxed_in": "r²SCAN+rVV10", "starting_structure": "a guess, made by putting other elements into another crystal's structure, and relaxing or resizing it with learned potentials"}, "values": {"electron_mass_mₑ": 6.6, "electron_masses_by_direction_mₑ": {"in the ab plane": 4.4, "along c": "over 50"}, "electron_density_of_states_mass_mₑ": 8.9, "effective_density_of_conduction_states_at_300_K_per_cm3": 6.6e+20, "distance_to_the_next_conduction_band_eV": 0.0, "hole_mass_mₑ": 0.95, "hole_masses_by_direction_mₑ": {"in the ab plane": 0.66, "along c": 8.5}, "hole_density_of_states_mass_mₑ": 1.2, "effective_density_of_valence_states_at_300_K_per_cm3": 3.4e+19, "distance_to_the_next_valence_band_eV": 0.0}, "ground_state": {"method": "r²SCAN+rVV10", "program": "dft", "energy_above_hull_meV_per_atom": 51, "magnetic_order": "none"}, "notes_on_the_results": {"notes": ["Electrons: 4.43 mₑ in the ab plane and over 1500 along c, with a harmonic mean of 6.63. Their density-of-states mass, with all bands and valleys, is 8.85 mₑ. At the edge's own wavevector, the next band lies 0.01 eV higher. Among the states within 0.1 eV of the edge, that vertical distance falls to zero.", "The gap of these bands, 0.91 eV, is well under HSE06's with spin–orbit coupling, 1.75, so their edges may be other states than the real ones, or have other shapes."], "on_the_method": {"known_error": "We have no test on bands as narrow as its electrons', whose masses depend strongly on the functional, and whose real carriers often hop as small polarons."}}, "run_times": {"this_property": ["r²SCAN+rVV10 single point with band energies, 7 runs (40 atoms, 32 k-points): from 14 s (bands at 1 k-point) to 14 min (bands at 320 k-points) on 16 vCPUs, summing to 27 min.", "BoltzTraP2, band interpolation and Boltzmann transport (40 atoms, 17 bands, 281 irreducible k-points): 6 s on 4 vCPUs (AMD EPYC).", "Together these used 7.2 vCPU-hours."]}}